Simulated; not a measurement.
{"formula": "Y3NiPt2Sn3", "space_group": "P-62m", "property": "Bader charges", "method": {"name": "r²SCAN, with Bader's analysis of the density", "program": "our DFT code", "known_error": "In our tests on over 100 crystals, our DFT code's and VASP's mean charges of an element differed by 0.01 e in the median, and by about 0.3 e at most, in perchlorates, where our DFT code's match a calculation with all the electrons."}, "notes": ["A Bader charge is not an oxidation state: in a salt it's usually smaller, and in an alloy it also counts how the atoms share the space.", "Our own script averages the atoms' charges, and gives any maximum of the density on a bond between two like atoms of a non-metal or metalloid to those atoms.", "Electrons between the atoms, as in an electride, count as an atom's unless the density has a maximum there.", "The values leave out spin–orbit coupling."], "values": {"mean_charges_e": {"Y": 1.73, "Ni": -0.78, "Pt": -1.85, "Sn": -0.23}, "mean_basin_volumes_Å3": {"Y": 15.0, "Ni": 16.4, "Pt": 28.1, "Sn": 23.7}}, "structure": {"cell": {"a": 7.459, "c": 3.916}, "sites": [["Y", "3f", 0.4054, 0, 0], ["Ni", "1a", 0, 0, 0], ["Pt", "2d", "1/3", "2/3", 0.5], ["Sn", "3g", 0.7525, 0, 0.5]], "relaxed_in": "r²SCAN", "starting_structure": "a guess, made by putting other elements into another crystal's structure, and relaxing or resizing it with learned potentials"}, "ground_state": {"method": "r²SCAN", "program": "our DFT code", "energy_above_hull_meV_per_atom": 0, "magnetic_order": "none"}, "run_times": {"this_property": ["Our DFT code, r²SCAN single point with Bader charges (9 atoms, 637 k-points): 40 s on 4 vCPUs (AMD EPYC)."]}}